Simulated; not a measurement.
{"formula": "AcSbS", "space_group": "P4/nmm", "property": "plasma frequency and Fermi velocity", "method": {"name": "r²SCAN+rVV10", "program": "The DFT code and BoltzTraP2 26.3.1", "known_error": "In our tests on 28 metals, its plasma frequencies missed the measured ones by 13% in the median and were mostly too high, most of all in the magnets Fe and FeSn, at 1.7 and 2.6 times the measured."}, "caution": "Some of these results are doubtful; see the notes after them.", "structure": {"origin_choice": 2, "cell": {"a": 4.266, "c": 9.377}, "sites": [["Ac", "2c", 0.25, 0.25, 0.3047], ["Sb", "2a", 0.75, 0.25, 0], ["S", "2c", 0.25, 0.25, 0.6272]], "relaxed_in": "r²SCAN+rVV10", "starting_structure": "a guess, made by putting other elements into another crystal's structure, and relaxing or resizing it with learned potentials"}, "values": {"plasma_frequency_eV": null, "rms_fermi_velocity_1e5_m_per_s": null, "resistivity_times_mean_free_path_1e-16_ohm_m2": null}, "ground_state": {"method": "r²SCAN+rVV10", "program": "dft", "energy_above_hull_meV_per_atom": 0, "magnetic_order": "none"}, "notes_on_the_results": {"notes": ["The sums over the Fermi surface are at 300 K, without spin–orbit coupling. The plasma frequency is Drude's, unscreened. All electrons are taken to have one mean free path λ, which isn't calculated. Correlations that make electrons heavier are left out. The figures below failed a check, so they are only a guide, and aren't given as values.", "The plasma frequency is 5.15 eV in the ab plane and 0.25 along c, with a root mean square of 4.21. The root-mean-square velocity is 13.2 × 10⁵ m/s. On their own k-mesh, these sums have 0.11 states per eV and atom at the Fermi level.", "The resistivity times λ is 27.3 × 10⁻¹⁶ Ω m² in the ab plane and 5800 along c, with a harmonic mean of 40.8. A product of over 999 isn't given as a value, since it is only rough, and the k-mesh's noise can make it far too low.", "These figures aren't settled: between the two densest k-meshes that were used, the lowest, the middle and the highest plasma frequency differ by 0.22, 0.47 and 0.47 eV, and their root mean square by 9%.", "These figures fail our check of the slopes at some points, where the interpolated ones are about 15% too shallow."]}, "run_times": {"this_property": ["r²SCAN+rVV10 single point with band energies, 2 runs (6 atoms, 128 k-points): 33 s (bands at 56 k-points) and 45 s (bands at 126 k-points) on 4 vCPUs (Intel Xeon).", "r²SCAN+rVV10 single point with band energies, 17 runs (6 atoms, 128 k-points): from 11 s (bands at 320 k-points) to 2.2 min (bands at 2,640 k-points) on 16 vCPUs (Intel Xeon), summing to 18 min.", "BoltzTraP2, band interpolation and Boltzmann transport, 5 runs (6 atoms): from 4 s (3 bands, 56 irreducible k-points) to 27 s (3 bands, 1,928 irreducible k-points) on 4 vCPUs (Intel Xeon), summing to 48 s.", "BoltzTraP2, band interpolation and Boltzmann transport, 2 runs (6 atoms, 3 bands): 2.4 min (5,280 irreducible k-points) and 19 min (14,336 irreducible k-points) on 32 vCPUs (AMD EPYC).", "Together these used 16 vCPU-hours."]}}